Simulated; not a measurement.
{"material": "P6₃/mmc Hf(10-11) on P-4m2 AlInP₂(100) [zincblende (110)]", "family": "metals on semiconductors and insulators", "design": {"substrate": "AlInP2", "film": "Hf", "fit": 1}, "method": "One abrupt interface between two stoichiometric slabs in vacuum, at 0 K, with the film strained to the substrate. Indices are on the axes of each space group's standard setting. Each crystal was relaxed beforehand in r²SCAN+rVV10 in VASP. The learned potential PET-MAD ranked its faces and endings, and with D3 chose the arrangement, and but for magnetic metals and some other magnets set the film's thinning and inner displacements and each slab's far face, which DFT holds as they are. r²SCAN+rVV10 in our DFT code (PAW, 480 eV, dipole correction) relaxed up to 6 Å on each side of the interface, and the same atoms of each slab alone, for up to three pairs of endings. The values are those of the pair with the highest work of separation less the cost of its two cuts, which is the potential's less what the bare slabs gain in DFT. Band edges are those of the unstrained bulk crystals in HSE06, plus any spin–orbit shift from r²SCAN in VASP, lined up by the atoms' potentials in each slab's middle, and followed to the interface along any field there.", "check_against_measurements": {"summary": "The barriers were compared with published measurements on 249 pairs, whatever face was measured and with a pair's two barriers related by its measured gap, and were 0.45 eV off for electrons and 0.53 for holes (root mean square), with the largest misses on wide gaps. Their differences between two substrates under one metal beat predicting none, though for electrons only narrowly without the gaps of over 5 eV, but those between two metals on one substrate didn't: they were 0.44 eV off against 0.38, though 70% of those measured at 0.2 eV or more had the right sign. The works were compared with those of 62 pairs, mostly from liquid drops on ceramics or glass and then raised by 28% (the median by which the solid metals' calculated surface energies exceed their liquids' measured surface tensions), and were 0.76 J/m² too high on average, most of all on nitrides, SiC and diamond, and their differences were worse than predicting none (1.04 against 0.54 J/m²). The dipole is unchecked. Where two metals' barriers were calculated to differ by 0.65 eV or more, the measured difference was typically a third of that, so a ranking of metals is the calculation's, and may not hold in real contacts. The 25 electron barriers that were calculated at 0.6 eV or less, with 1.5 eV or more for holes, were 0.5 eV too low on average. About a fifth of the library was added after this comparison: most of its magnets, ordered alloys and semimetals, every crystal of over 24 atoms, and those with Pr, Nd or a noble gas. Eleven electron barriers with those metals, seven of them Cr's, were then 0.77 eV off, or 0.43 without Cr on BN, which was 2.2 eV too low. Three more were stopped unfinished.", "properties": {"electron barrier": {"bar": "missed, with an error in a change of substrate of 0.63 eV, against a bar of 0.40 and 1.31 for predicting no change", "least_change_taken_as_resolved": "0.65 eV"}, "hole barrier": {"bar": "missed, with an error in a change of substrate of 0.80 eV, against a bar of 0.40 and 1.71 for predicting no change", "least_change_taken_as_resolved": "0.8 eV"}}, "failed": {"a barrier's change between two metals on one substrate": "an error of 0.44 eV, against a bar of 0.40 and 0.38 for predicting no change", "work of separation": "an error in a change of 1.04 J/m², against a bar of 0.45 and 0.54 for predicting no change"}}, "known_limit": "Against measurements of liquid metals on crystals with a gap, this method's works of separation did worse than predicting no change. They are those of ideal, clean faces, and can be many times the measured ones, above all on diamond, SiC and nitrides.", "warnings": ["Under this face, AlInP₂'s ordered cell has planes with unlike shares of In and Al, where a random alloy's are alike. So its bare levels and the values belong to this ordering and ending, and needn't be the alloy's.", "AlInP₂ is a small ordered cell, which stands for a crystal whose mixed atoms are usually disordered. Its gap and band edges may differ from a random one's by a few tenths of an eV.", "Nothing tests how far the two crystals would react in time, or whether this interface could be grown. Other faces, endings or oxygen contents can give very different values."], "substrate": {"formula": "AlInP2", "space_group": "P-4m2", "lattice_lengths_A": [4.0, 4.0, 5.688], "face": "(100)", "cells_in_the_ending": 1, "outer_planes_before_relaxing": "InP, AlP at 2.0 Å", "on_the_relaxed_bare_face": "each element's outermost atom lies at a depth of 0.0 Å for P, 0.6 Å for In and 2.1 Å for Al", "hse06_gap_eV": 2.19, "r2scan_rvv10_gap_without_spin_orbit_coupling_eV": 1.84, "spin_orbit_coupling_included": true, "bare_ionisation_energy_eV": 5.78, "bare_electron_affinity_eV": 3.59}, "film": {"formula": "Hf", "space_group": "P6_3/mmc", "lattice_lengths_A": [3.183, 3.183, 5.022], "face": "(10-11)", "cells_in_the_ending": 1, "outer_planes_before_relaxing": "Hf, Hf at 0.4 Å, Hf at 2.4 Å, Hf at 2.8 Å", "note": "The lattice lengths are the unstrained crystal's, and the bare levels the strained film's.", "bare_work_function_eV": 4.02}, "fit": "5 cells of Hf(10-11) on 4 of AlInP₂(100), with [1-543] along [021], in 91.0 Å² and 130 atoms; the film is strained by +0.5% and −0.7% in the plane and +0.1% along its normal", "values": {"electron_barrier_eV": 0.69, "hole_barrier_eV": 1.49, "work_of_separation_J_per_m2": 2.62, "shortest_distance_across_A": 2.69, "interface_dipole_eV": -0.26}, "standard_errors": {"work_of_separation_J_per_m2": 0.02, "electron_barrier_eV": 0.02, "hole_barrier_eV": 0.02, "interface_dipole_eV": 0.06, "shortest_distance_across_A": 0.02}, "definitions": {"electron_barrier_eV": "The substrate's conduction edge less the Fermi level.", "hole_barrier_eV": "The Fermi level less the substrate's valence edge.", "work_of_separation_J_per_m2": "The energy to part the interface into two relaxed slabs, with the film still strained.", "shortest_distance_across_A": "The shortest distance between an atom of the substrate and one of the film.", "interface_dipole_eV": "How far joining raises the film's levels against the substrate's, from where a common vacuum level puts them.", "standard_errors": "Rough allowances for tied endings, a field in a slab, charge in r²SCAN's bands or a semimetal's gap on the k-mesh. They aren't statistical, and leave out the method's own error."}, "search": ["the learned potential PET-MAD, with D3's dispersion, relaxed 32 placings of 2 pairs of endings, and has a work of separation of 2.71 J/m² for this one", "AlInP₂ ends, before relaxing and in one cell of its face, in InP, AlP at 2.0 Å", "Hf ends, before relaxing and in one cell of its face, in Hf, Hf at 0.4 Å, Hf at 2.4 Å, Hf at 2.8 Å", "AlInP₂'s indices are on its ordered cell's axes, and its (100) is the (110) face of its parent zincblende"], "other_endings": ["in the same DFT with AlInP₂ ending in AlP, InP at 2.0 Å, which ranks 0.03 J/m² behind: electron barrier 0.65 eV, hole barrier 1.54 eV, dipole −0.39 eV and work of separation 2.58 J/m², with a bare ionisation energy of 5.94 eV for AlInP₂ and Hf–P nearest across (its joined cell's furthest atom, of P, moved 0.45 Å)", "another pair of endings ties with the first, in this ranking or in the potential's alone, so its values could have come first"], "bonding": "shortest distance across 2.69 Å (Hf–P, the film's atom first); contacts within 1.17 times their covalent radii and 0.7 Å of both atoms' shortest: Hf–P 13.2 per nm² at 2.69–3.05 Å, Hf–In 13.2 per nm² at 2.78–3.27 Å", "structure": {"cell_A": [[7.999, 5.688, 0.0], [-7.999, 5.688, 0.0], [0.0, 0.0, 44.8]], "symbols": "Al P In P Al P In P Al P In P Al P In P Al P In P Al P In P Al P In P Al P In P Al P In P Al P In P Al P In P Al P In P Al P In P Al P In P Al P In P Al P In P Al P In P Al P In P Al P In P Al P In P Hf Hf Hf Hf Hf Hf Hf Hf Hf Hf Hf Hf Hf Hf Hf Hf Hf Hf Hf Hf Hf Hf Hf Hf Hf Hf Hf Hf Hf Hf Hf Hf Hf Hf Hf Hf Hf Hf Hf Hf Hf Hf Hf Hf Hf Hf Hf Hf Hf Hf", "substrate_atoms": 80, "positions_from_the_learned_potential_A": [[-2.0, 8.16, 7.92], [-4.0, 7.14, 7.25], [-4.0, 5.71, 9.37], [-2.0, 9.85, 9.54], [-2.0, 8.52, 11.52], [-4.0, 7.21, 11.46], [-4.0, 5.69, 13.49], [-2.0, 9.83, 13.49], [-2.0, 8.53, 15.49], [-4.0, 7.24, 15.49], [-4.0, 5.69, 17.49], [-2.0, 9.83, 17.49], [-2.0, 8.53, 19.49], [-4.0, 7.24, 19.49], [-4.0, 5.67, 21.45], [-2.0, 9.84, 21.48], [-2.03, 8.48, 23.41], [-4.06, 7.22, 23.45], [-4.15, 5.73, 25.47], [-2.02, 9.47, 25.54], [2.0, 2.47, 7.92], [-0.0, 1.45, 7.25], [0.0, 0.02, 9.37], [2.0, 4.16, 9.54], [2.0, 2.83, 11.52], [0.0, 1.53, 11.46], [0.0, 0.0, 13.49], [2.0, 4.14, 13.49], [2.0, 2.84, 15.49], [0.0, 1.55, 15.49], [0.0, 0.0, 17.49], [2.0, 4.14, 17.49], [2.0, 2.84, 19.49], [0.0, 1.55, 19.49], [0.0, 0.03, 21.5], [2.02, 4.09, 21.56], [1.98, 2.9, 23.66], [0.0, 1.56, 23.55], [-0.0, 11.18, 25.38], [1.9, 3.83, 25.94], [2.0, 8.16, 7.92], [-0.0, 7.14, 7.25], [0.0, 5.71, 9.37], [2.0, 9.85, 9.54], [2.0, 8.52, 11.52], [0.0, 7.21, 11.46], [-0.0, 5.69, 13.49], [2.0, 9.83, 13.49], [2.0, 8.53, 15.49], [0.0, 7.24, 15.49], [-0.0, 5.69, 17.49], [2.0, 9.83, 17.49], [2.0, 8.53, 19.49], [0.0, 7.24, 19.49], [0.0, 5.56, 21.36], [1.99, 9.84, 21.48], [2.02, 8.48, 23.41], [-0.0, 7.23, 23.22], [-0.0, 6.17, 25.42], [2.0, 9.47, 25.54], [-2.0, 2.47, 7.92], [4.0, 7.14, 7.25], [4.0, 5.71, 9.37], [-2.0, 4.16, 9.54], [-2.0, 2.83, 11.52], [4.0, 7.21, 11.46], [4.0, 5.69, 13.49], [-2.0, 4.14, 13.49], [-2.0, 2.84, 15.49], [4.0, 7.24, 15.49], [4.0, 5.69, 17.49], [-2.0, 4.14, 17.49], [-2.0, 2.84, 19.49], [4.0, 7.24, 19.49], [4.0, 5.67, 21.45], [-2.02, 4.09, 21.55], [-1.98, 2.9, 23.66], [4.06, 7.22, 23.45], [4.14, 5.73, 25.47], [-1.9, 3.84, 25.93], [-4.78, 4.55, 37.55], [3.22, 7.1, 37.18], [-3.17, 3.29, 35.3], [4.81, 5.91, 34.82], [3.22, 7.69, 32.81], [-3.18, 4.63, 32.4], [4.8, 6.38, 30.4], [3.19, 9.02, 29.94], [-3.09, 5.15, 28.08], [4.84, 7.81, 27.62], [-1.58, 4.55, 37.55], [-1.58, 1.42, 37.18], [0.03, 3.29, 35.3], [0.01, 0.22, 34.82], [-1.58, 2.0, 32.81], [0.01, 4.63, 32.4], [0.01, 0.71, 30.32], [-1.59, 3.31, 30.01], [0.01, 5.06, 27.97], [-0.0, 2.13, 27.35], [1.62, 4.55, 37.55], [1.62, 1.42, 37.18], [3.23, 3.29, 35.3], [-4.78, 5.91, 34.82], [1.62, 2.0, 32.81], [3.21, 4.63, 32.4], [-4.78, 6.38, 30.4], [1.6, 3.31, 30.01], [3.12, 5.15, 28.08], [-4.85, 7.81, 27.63], [0.02, 10.23, 37.55], [0.02, 7.1, 37.18], [1.63, 8.98, 35.3], [1.61, 5.91, 34.82], [0.02, 7.69, 32.81], [-6.38, 4.63, 32.4], [1.57, 6.41, 30.4], [0.01, 9.09, 29.87], [-6.33, 5.17, 27.87], [1.62, 7.79, 27.62], [4.82, 4.55, 37.55], [-3.18, 7.1, 37.18], [-1.57, 8.98, 35.3], [-1.58, 5.91, 34.82], [-3.18, 7.69, 32.81], [6.41, 4.63, 32.4], [-1.55, 6.4, 30.39], [-3.18, 9.02, 29.94], [6.34, 5.18, 27.87], [-1.62, 7.79, 27.62]], "relaxed_positions_A": [[-2.0, 8.16, 7.92], [-4.0, 7.14, 7.25], [-4.0, 5.71, 9.37], [-2.0, 9.85, 9.54], [-2.0, 8.52, 11.52], [-4.0, 7.21, 11.46], [-4.0, 5.69, 13.49], [-2.0, 9.83, 13.49], [-2.0, 8.53, 15.49], [-4.0, 7.24, 15.49], [-4.0, 5.69, 17.49], [-2.0, 9.83, 17.49], [-2.0, 8.53, 19.49], [-4.0, 7.24, 19.49], [-4.0, 5.67, 21.47], [-1.99, 9.84, 21.48], [-2.01, 8.49, 23.44], [-4.05, 7.23, 23.45], [-4.17, 5.8, 25.5], [-1.99, 9.49, 25.56], [2.0, 2.47, 7.92], [-0.0, 1.45, 7.25], [0.0, 0.02, 9.37], [2.0, 4.16, 9.54], [2.0, 2.83, 11.52], [0.0, 1.53, 11.46], [0.0, 0.0, 13.49], [2.0, 4.14, 13.49], [2.0, 2.84, 15.49], [0.0, 1.55, 15.49], [0.0, 0.0, 17.49], [2.0, 4.14, 17.49], [2.0, 2.84, 19.49], [0.0, 1.55, 19.49], [0.0, 0.03, 21.51], [2.02, 4.09, 21.55], [1.98, 2.9, 23.67], [0.0, 1.58, 23.53], [0.0, 11.28, 25.4], [1.89, 3.89, 25.93], [2.0, 8.16, 7.92], [-0.0, 7.14, 7.25], [0.0, 5.71, 9.37], [2.0, 9.85, 9.54], [2.0, 8.52, 11.52], [0.0, 7.21, 11.46], [0.0, 5.69, 13.49], [2.0, 9.83, 13.49], [2.0, 8.53, 15.49], [0.0, 7.24, 15.49], [0.0, 5.69, 17.49], [2.0, 9.83, 17.49], [2.0, 8.53, 19.49], [0.0, 7.24, 19.49], [-0.0, 5.56, 21.38], [1.99, 9.83, 21.48], [2.01, 8.49, 23.44], [-0.0, 7.22, 23.25], [-0.0, 6.04, 25.4], [1.99, 9.49, 25.56], [-2.0, 2.47, 7.92], [4.0, 7.14, 7.25], [4.0, 5.71, 9.37], [-2.0, 4.16, 9.54], [-2.0, 2.83, 11.52], [4.0, 7.21, 11.46], [4.0, 5.69, 13.49], [-2.0, 4.14, 13.49], [-2.0, 2.84, 15.49], [4.0, 7.24, 15.49], [4.0, 5.69, 17.49], [-2.0, 4.14, 17.49], [-2.0, 2.84, 19.49], [4.0, 7.24, 19.49], [4.0, 5.67, 21.47], [-2.03, 4.09, 21.55], [-1.98, 2.9, 23.67], [4.05, 7.23, 23.45], [4.17, 5.79, 25.5], [-1.89, 3.89, 25.92], [-4.79, 4.56, 37.58], [3.21, 7.12, 37.21], [-3.18, 3.31, 35.33], [4.81, 5.93, 34.85], [3.21, 7.71, 32.84], [-3.19, 4.65, 32.43], [4.79, 6.4, 30.4], [3.19, 9.0, 29.98], [-3.11, 5.21, 28.1], [4.87, 7.84, 27.64], [-1.59, 4.56, 37.58], [-1.59, 1.44, 37.21], [0.02, 3.31, 35.33], [0.01, 0.24, 34.85], [-1.59, 2.02, 32.84], [0.01, 4.65, 32.43], [0.01, 0.71, 30.34], [-1.6, 3.32, 30.06], [0.01, 5.06, 28.01], [-0.0, 2.09, 27.51], [1.61, 4.56, 37.58], [1.61, 1.44, 37.21], [3.22, 3.31, 35.33], [-4.79, 5.93, 34.85], [1.61, 2.02, 32.84], [3.21, 4.65, 32.43], [-4.78, 6.4, 30.4], [1.61, 3.32, 30.07], [3.12, 5.21, 28.1], [-4.87, 7.84, 27.64], [0.01, 10.25, 37.58], [0.01, 7.12, 37.21], [1.62, 9.0, 35.33], [1.61, 5.93, 34.85], [0.01, 7.71, 32.84], [-6.39, 4.65, 32.43], [1.55, 6.45, 30.44], [0.0, 9.06, 29.93], [-6.3, 5.18, 27.86], [1.62, 7.79, 27.64], [4.81, 4.56, 37.58], [-3.19, 7.12, 37.21], [-1.58, 9.0, 35.33], [-1.59, 5.93, 34.85], [-3.19, 7.71, 32.84], [6.41, 4.65, 32.43], [-1.54, 6.45, 30.44], [-3.18, 9.0, 29.98], [6.31, 5.18, 27.86], [-1.62, 7.79, 27.64]], "largest_force_eV_per_A": 0.051}, "run_times": ["structure search with the learned potential PET-MAD and D3 (130 atoms): 247 s on 16 vCPUs (AMD EPYC).", "r²SCAN+rVV10 potentials and edges of a bulk crystal in our DFT code (4 atoms): 5 s on 16 vCPUs (AMD EPYC).", "HSE06 band edges of a bulk crystal in our DFT code (4 atoms): 7 s on 16 vCPUs (AMD EPYC).", "r²SCAN+rVV10 relaxation of a slab in our DFT code, 5 runs (50 to 130 atoms): 57 to 338 s each on 16 vCPUs (Intel Xeon).", "r²SCAN+rVV10 single point of a slab in our DFT code, 5 runs (50 to 130 atoms): 39 to 969 s each on 16 vCPUs (Intel Xeon)."]}